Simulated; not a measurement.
{"property": "local vibrational modes of a defect", "host": "wurtzite AlN", "formula": "AlN", "defect": "O on a site of N paired with O on a site of N", "symbol": "O_N–O_N", "charge": "-2", "space_group_of_the_host": "P6_3mc", "series": ["Local modes of O on a site of N paired with another defect, in wurtzite AlN", "Local modes of O_N–O_N in wurtzite AlN, by charge", "Local modes of O_N–O_N(-2) across hosts"], "method": "Every value is calculated by DFT, and not measured, in the plane-wave PAW program VASP 6.6.1, and is in the meta-GGA r²SCAN unless it's under another method's name. The cell has 72 sites, on the lattice of r²SCAN in our DFT code, with one mean-value k-point, a cutoff of 500 eV and the PAW files Al, N_GW_new and O_GW_new. Its charge has a uniform background, and its forces no correction for that. Each run began with a rough one in PBEsol, from neutral atoms, whose mismatch in charge can set off a BRMIX warning there. The form and spin that it starts from were the lowest at this charge in HSE06, in a search of many sites, shapes and spins in our DFT code, on an earlier build, in which this charge is stable for some Fermi levels. That leaves out states whose carrier spreads into the host's bands. Such a search misses a lower form in about 4% of cases. r²SCAN relaxed that start, and moved each light atom (O#1 and O#2) by ±0.02 Å along three axes. The other force constants began as the perfect supercell's in r²SCAN, with guessed springs for new bonds. Those that a local mode needs were then calculated, by further moves along it, until at least 95% of it lay along calculated moves. That analysis is by our own code. To compare methods, the screened hybrid HSE06 and the GGAs PBEsol and RPBE were each set to relax the defect in that cell, and to move it there along the highest of those modes, up to three (only the highest of a degenerate set), allowing for a small change in their shape. All keep that one lattice. Each method's own would change its values. There is no dispersion term, spin–orbit coupling, temperature or zero-point expansion of the lattice.", "lab_check": "For modes of heavier atoms, r²SCAN passed a check against 45 measured lines in semiconductors, with none in an oxide. It found no mode for one. Its harmonic values of the rest were 2.0% off on average and 9% at worst, and its changes between defects in one host were 8% off, with the right sign in 269 of the 270 that were over 3%. HSE06 was about 2% off, and PBEsol and RPBE 3 to 4% too low. Over both H and heavier atoms, 45 isotope shifts were 4.6% off. Most of the measured lines were read in abstracts, reviews and tables, and no mode in a gap of the host's bands was among them.", "known_error": "In 95 defects in oxides, nitrides and other crystals with wide gaps, a cell of about twice this size changed local modes by 0.5% on average and 2.6% at most, but for one that relaxed otherwise. A 2×2×2 k-mesh changed those of about 120 defects by 0.2% on average and 3% at most. Harder PAW files at 950 eV changed 115 defects' modes by 0.5% on average and 7% at most. Moving every atom changed three defects' by at most 0.2%. A mode near a band's edge can count as local in one cell and not in another, and one can be missed if it's weakly localised, above all in a gap, or if it lies mostly on a displaced neighbour. Under 1,000 cm⁻¹ HSE06's values, which come from its forces, are now and then rough. ", "definitions": "A local mode here lies outside the perfect crystal's phonon bands (over 1% above their top, or in a gap and 2.5% clear of them), and has at least 30% of its kinetic energy on the light atoms and their neighbours. The defect's other atoms may have modes of their own, which are given apart, and only where they were calculated and lie over 2% above the bands. The point group is that of the atoms within about 3 Å of the defect, to 0.05 Å. Modes that it makes degenerate are given as one, at their mean, since the cell's shape and its k-points can split them, and can lower the point group too. Wavenumbers are harmonic unless they're called anharmonic, and are for each element's commonest isotope. Whether a mode shows in infrared absorption or Raman scattering isn't calculated. A light atom's force constants and own wavenumbers are with every other atom held, along its three principal axes, and aren't lines of a spectrum. Its quartiles are those of the wavenumbers among which its kinetic energy along that axis is shared once all atoms move. Inside the host's bands these are rough, since they rest mostly on the perfect crystal's force constants, and are no sharp lines. A small v is a vacancy.", "notes": ["In the search this charge was stable over less than 0.15 eV of Fermi levels in HSE06 and not stable in r²SCAN, so it may not occur in equilibrium."], "structure_in_r²SCAN": {"shape": "One O lies between the sites, with 3 Al at 1.72 to 1.84 Å. One O lies 0.64 Å from a 4-fold site of N, with 3 Al at 1.75 to 1.89 Å. A 4-fold site of N is empty, 1.67 Å from the O and 3.69 Å from the O. Those two atoms are 2.30 Å apart. Of the host's other atoms, these have drawn together: Al–Al from 3.11 to 2.53 Å.", "point_group": "C1", "atoms_Å": {"O#1": "0.000 0.000 0.000", "O#2": "2.160 -0.396 -0.690", "Al#3": "-0.433 -1.616 0.406", "Al#4": "3.272 -1.460 0.136", "Al#5": "1.615 -0.523 -2.387", "Al#6": "-1.433 1.137 0.019", "Al#7": "1.432 1.156 0.101", "N#8": "0.020 2.336 -0.513"}, "largest_force_left_eV/Å": 0.01}, "electrons_in_r²SCAN": {"net_spin_μB": 0, "least_gap_within_one_spin_at_the_k_point_eV": 1.35, "energies_of_other_net_spins_above_it_unrelaxed_eV": {"2 μB": 0.87}}, "top_of_the_host's_phonon_bands_in_r²SCAN": "898 cm⁻¹, from the force constants of a perfect cell of 160 sites. Those lack the long-range field of the longest longitudinal optical waves, which may lie higher, or in a gap. Without that field a gap among the optical bands can also close, and a mode in it then isn't listed.", "local_modes": [{"r²SCAN_wavenumber_cm⁻¹": 947, "degeneracy": 1, "lies": "5% above the host's phonon bands, but so near them that the longest longitudinal optical waves, which the cell lacks, may reach it", "motion": "It mainly stretches Al#3–O#1.", "shares_of_its_kinetic_energy": {"O#1": 0.43, "N#8": 0.34, "Al#3": 0.1, "O#2": 0.02}, "moves_for_a_longest_of_1": {"O#1": "0.34 0.92 -0.19", "O#2": "-0.17 0.15 -0.05", "Al#3": "-0.08 -0.36 0.06", "Al#4": "0.05 -0.07 0.04", "Al#7": "-0.06 -0.02 0.01", "N#8": "0.05 -0.94 -0.10"}, "changes_of_bonds_with_those_moves": {"O#1–Al#3": 1.37, "O#1–Al#6": -0.31, "O#1–Al#7": -0.89, "O#2–Al#4": 0.32, "O#2–Al#7": -0.16}, "direction_of_O#1's_move": "79° from the c axis", "isotopes_in_r²SCAN": [{"change": "¹⁸O in place of ¹⁶O at O#1 and O#2", "wavenumber_cm⁻¹": 927, "shift_cm⁻¹": -20.8}, {"change": "¹⁵N in place of ¹⁴N at N#8", "wavenumber_cm⁻¹": 938, "shift_cm⁻¹": -9.5}], "by_method_cm⁻¹": {"r²SCAN": 947, "HSE06": 945, "PBEsol": 922, "RPBE": 926}, "methods'_range_as_%_of_their_mean": 2.7}], "light_atoms_in_r²SCAN": [{"atom": "O#1", "neighbours_Å": {"Al#3": 1.722, "Al#6": 1.829, "Al#7": 1.843}, "principal_axes": [{"axis": "-0.31 -0.94 0.17", "force_constant_eV/Å²": 37.0, "own_wavenumber_cm⁻¹": 794, "quartiles_cm⁻¹": [640, 860, 950]}, {"axis": "-0.94 0.32 0.07", "force_constant_eV/Å²": 21.3, "own_wavenumber_cm⁻¹": 602, "quartiles_cm⁻¹": [460, 650, 710]}, {"axis": "0.12 0.14 0.98", "force_constant_eV/Å²": 4.51, "own_wavenumber_cm⁻¹": 277, "quartiles_cm⁻¹": [150, 200, 300]}]}, {"atom": "O#2", "neighbours_Å": {"Al#4": 1.746, "Al#5": 1.787, "Al#7": 1.888}, "principal_axes": [{"axis": "0.74 -0.48 0.48", "force_constant_eV/Å²": 32.3, "own_wavenumber_cm⁻¹": 741, "quartiles_cm⁻¹": [660, 820, 860]}, {"axis": "-0.25 0.46 0.85", "force_constant_eV/Å²": 20.0, "own_wavenumber_cm⁻¹": 584, "quartiles_cm⁻¹": [420, 620, 710]}, {"axis": "-0.63 -0.74 0.22", "force_constant_eV/Å²": 8.0, "own_wavenumber_cm⁻¹": 369, "quartiles_cm⁻¹": [230, 320, 410]}]}], "bonds_by_method_Å": {"O#1–Al#3": {"r²SCAN": 1.722, "HSE06": 1.722, "PBEsol": 1.734, "RPBE": 1.739}, "mean from O#2 to Al#4 and Al#5": {"r²SCAN": 1.767, "HSE06": 1.767, "PBEsol": 1.771, "RPBE": 1.773}}, "host_crystal": {"primitive_cell_Å": ["3.1071 0.0000 0.0000", "-1.5536 2.6908 0.0000", "0.0000 0.0000 4.9789"], "supercell_matrices": {"72 sites": [[-3, -1, -1], [3, 1, -1], [0, -3, 1]]}}, "run_times": ["r²SCAN relaxation, force constants and local modes, in VASP, in the small cell (72 atoms): 4,503 s on 16 vCPUs (Intel Xeon).", "HSE06 relaxation and displacements, in VASP, in the small cell (72 atoms): 587 s on 16 vCPUs (AMD EPYC).", "PBEsol relaxation and displacements, in VASP, in the small cell (72 atoms): 123 s on 16 vCPUs (AMD EPYC).", "RPBE relaxation and displacements, in VASP, in the small cell (72 atoms): 182 s on 16 vCPUs (AMD EPYC).", "r²SCAN single point at another spin, in VASP, in the small cell (72 atoms): 58 s on 16 vCPUs (AMD EPYC)."]}